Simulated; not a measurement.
{"formula": "Zr2Mn3Sn", "space_group": "P6_3/mmc", "property": "orbital make-up of the electronic states", "method": {"name": "r²SCAN, with Löwdin's projections of the states", "program": "our DFT code", "known_error": "In our tests on 61 crystals, our DFT code and VASP agreed within 0.05 eV on a centre and 1 point on a share nine times in ten, but another choice of orbitals often changes a share by 10 to 60% of itself, and typically moves a centre by 0.1 eV, or by 0.3 for an early metal's d and 0.7 for a metal's p."}, "notes": ["Our DFT code projects the states on free atoms' orbitals, made orthogonal by Löwdin's method, and our own script averages over energy, so counts and shares are approximate.", "A shell's centre is the mean energy of the middle 80% of its filled states, over all its element's atoms, and its marks are the means around their 10% and 90% points. Its count includes its share of the bonds, so a formally empty shell has one too.", "Energies are from the Fermi level, and states are counted down to −12 eV, or −17 for Zr 4d, Sn 5s and Sn 5p. A shell may have gaps between its marks, so its centre is a mean and needn't be a level. Weight in a distant band can pull a mark far out, and the centre too.", "Densities of states are of both spins, and are converged to about 5%, except beside narrow peaks and in dips. Those at the Fermi level are averaged over about 0.1 eV, so beside a steep edge they take in its tail.", "The rest of the states lies in shells that aren't named, such as most elements' outer s, or in no orbital, as between the atoms. Most metals' empty p shells aren't projected on, so their neighbours' counts and shares take in part of that weight.", "These states are calculated without spin–orbit coupling, which would split Sn 5p.", "The remaining notes are on the crystal's structure and ground state.", "r²SCAN can give a metal moments that are too large, or that the real one lacks, and can choose the wrong order.", "r²SCAN's large moments on Mn made several metals' volumes over 5% too large in our tests."], "caution": "The crystal's structure or ground state is in some doubt; see the notes after the results.", "structure": {"cell": {"a": 5.441, "c": 8.61}, "sites": [["Zr", "4f", "1/3", "2/3", 0.0549], ["Mn", "6h", 0.8244, 0.6488, 0.25], ["Sn", "2a", 0, 0, 0]], "relaxed_in": "r²SCAN", "starting_structure": "a guess, made by putting other elements into a known structure and scaling its cell"}, "values": {"filled_shells": {"Zr 4d": {"electrons_per_atom": 3.2, "centre_eV": -1.64, "lower_mark_eV": -4.1, "upper_mark_eV": -0.3}, "Mn 3d": {"electrons_per_atom": 5.6, "centre_eV": -2.63, "lower_mark_eV": -3.9, "upper_mark_eV": -0.8}, "Sn 5s": {"electrons_per_atom": 1.4, "centre_eV": -8.42, "lower_mark_eV": -9.3, "upper_mark_eV": -3.6}, "Sn 5p": {"electrons_per_atom": 3.4, "centre_eV": -3.27, "lower_mark_eV": -5.3, "upper_mark_eV": -0.8}}, "states_at_the_fermi_level_per_eV_per_atom": 0.52, "mean_states_per_eV_per_atom_in_ranges_from_the_fermi_level": {"−1.5 to 0 eV": 0.98, "−0.3 to 0 eV": 0.77, "0 to 0.3 eV": 0.44, "0 to 1.5 eV": 0.81}, "shares_at_the_fermi_level_percent": {"Zr 4d": 39, "Mn 3d": 36, "Sn 5p": 5, "the rest": 20}, "states_at_the_fermi_level_per_eV_per_atom_of_its_element": {"Zr 4d": 0.61, "Mn 3d": 0.37, "Sn 5s": 0.009, "Sn 5p": 0.15}}, "ground_state": {"method": "r²SCAN", "program": "our DFT code", "energy_above_hull_meV_per_atom": 18, "magnetic_order": "antiferromagnetic"}, "notes_on_the_results": {"notes": ["Within 1.5 eV of the Fermi level the density of states, per eV and atom and averaged over about 0.1 eV, is highest (1.34) at −1.15 eV. Within 1.5 eV of the Fermi level it is lowest (0.44) at +0.10 eV.", "The remaining notes are on the crystal's structure and ground state.", "In its magnetic order, a distortion shifts atoms by up to 0.04 Å, which is averaged out in the structure that is given."]}, "run_times": {"this_property": ["Our DFT code, r²SCAN single point with density of states (24 atoms, 112 k-points, 672-point k-mesh for the density of states, spin-polarised): 2.9 min on 16 vCPUs (Intel Xeon)."]}}